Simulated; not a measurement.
{"material": "I4₁md NbP(103) on C2/c MgGeO₃(110)", "family": "metals on semiconductors and insulators", "design": {"substrate": "MgGeO3", "film": "NbP", "fit": 1}, "method": "One abrupt interface between two stoichiometric slabs in vacuum, at 0 K, with the film strained to the substrate. Indices are on the axes of each space group's standard setting. Each crystal was relaxed beforehand in r²SCAN+rVV10 in VASP. The learned potential PET-MAD ranked its faces and endings, and with D3 chose the arrangement, and but for magnetic metals and some other magnets set the film's thinning and inner displacements and each slab's far face, which DFT holds as they are. r²SCAN+rVV10 in our DFT code (PAW, 480 eV, dipole correction) relaxed up to 6 Å on each side of the interface, and the same atoms of each slab alone, for up to three pairs of endings. The values are those of the pair with the highest work of separation less the cost of its two cuts, which is the potential's less what the bare slabs gain in DFT. Band edges are those of the unstrained bulk crystals in HSE06, plus any spin–orbit shift from r²SCAN in VASP, lined up by the atoms' potentials in each slab's middle, and followed to the interface along any field there.", "check_against_measurements": {"summary": "The barriers were compared with published measurements on 249 pairs, whatever face was measured and with a pair's two barriers related by its measured gap, and were 0.45 eV off for electrons and 0.53 for holes (root mean square), with the largest misses on wide gaps. Their differences between two substrates under one metal beat predicting none, though for electrons only narrowly without the gaps of over 5 eV, but those between two metals on one substrate didn't: they were 0.44 eV off against 0.38, though 70% of those measured at 0.2 eV or more had the right sign. The works were compared with those of 62 pairs, mostly from liquid drops on ceramics or glass and then raised by 28% (the median by which the solid metals' calculated surface energies exceed their liquids' measured surface tensions), and were 0.76 J/m² too high on average, most of all on nitrides, SiC and diamond, and their differences were worse than predicting none (1.04 against 0.54 J/m²). The dipole is unchecked. Where two metals' barriers were calculated to differ by 0.65 eV or more, the measured difference was typically a third of that, so a ranking of metals is the calculation's, and may not hold in real contacts. The 25 electron barriers that were calculated at 0.6 eV or less, with 1.5 eV or more for holes, were 0.5 eV too low on average. About a fifth of the library was added after this comparison: most of its magnets, ordered alloys and semimetals, every crystal of over 24 atoms, and those with Pr, Nd or a noble gas. Eleven electron barriers with those metals, seven of them Cr's, were then 0.77 eV off, or 0.43 without Cr on BN, which was 2.2 eV too low. Three more were stopped unfinished.", "properties": {"electron barrier": {"bar": "missed, with an error in a change of substrate of 0.63 eV, against a bar of 0.40 and 1.31 for predicting no change", "least_change_taken_as_resolved": "0.65 eV"}, "hole barrier": {"bar": "missed, with an error in a change of substrate of 0.80 eV, against a bar of 0.40 and 1.71 for predicting no change", "least_change_taken_as_resolved": "0.8 eV"}}, "failed": {"a barrier's change between two metals on one substrate": "an error of 0.44 eV, against a bar of 0.40 and 0.38 for predicting no change", "work of separation": "an error in a change of 1.04 J/m², against a bar of 0.45 and 0.54 for predicting no change"}}, "known_limit": "Against measurements of liquid metals on crystals with a gap, this method's works of separation did worse than predicting no change. They are those of ideal, clean faces, and can be many times the measured ones, above all on diamond, SiC and nitrides.", "warnings": ["Nothing tests how far the two crystals would react in time, or whether this interface could be grown. Other faces, endings or oxygen contents can give very different values."], "substrate": {"formula": "MgGeO3", "space_group": "C2/c", "lattice_lengths_A": [9.559, 8.865, 5.145], "face": "(110)", "cells_in_the_ending": 1, "outer_planes_before_relaxing": "O, MgO at 0.6 Å, GeO at 1.2 Å, MgO at 1.6 Å", "on_the_relaxed_bare_face": "each element's outermost atom lies at a depth of 0.0 Å for O, 0.7 Å for Mg and 1.0 Å for Ge", "hse06_gap_eV": 4.59, "r2scan_rvv10_gap_without_spin_orbit_coupling_eV": 3.4, "spin_orbit_coupling_included": true, "bare_ionisation_energy_eV": 8.17, "bare_electron_affinity_eV": 3.58}, "film": {"formula": "NbP", "space_group": "I4_1md", "lattice_lengths_A": [3.334, 3.334, 11.399], "face": "(103)", "cells_in_the_ending": 1, "outer_planes_before_relaxing": "P, NbP at 0.6 Å, Nb at 1.3 Å, P at 2.5 Å", "on_the_relaxed_bare_face": "each element's outermost atom lies at a depth of 0.0 Å for P and 0.8 Å for Nb", "note": "The lattice lengths are the unstrained crystal's, and the bare levels the strained film's.", "bare_work_function_eV": 4.99}, "fit": "4 cells of NbP(103) on 3 of MgGeO₃(110), with [33-1] along [1-1-2], in 99.7 Å² and 260 atoms; the film is strained by +1.5% and −2.8% in the plane and +0.5% along its normal", "values": {"electron_barrier_eV": 0.7, "hole_barrier_eV": 3.89, "work_of_separation_J_per_m2": 0.59, "shortest_distance_across_A": 2.1, "interface_dipole_eV": 0.72}, "standard_errors": {}, "definitions": {"electron_barrier_eV": "The substrate's conduction edge less the Fermi level.", "hole_barrier_eV": "The Fermi level less the substrate's valence edge.", "work_of_separation_J_per_m2": "The energy to part the interface into two relaxed slabs, with the film still strained.", "shortest_distance_across_A": "The shortest distance between an atom of the substrate and one of the film.", "interface_dipole_eV": "How far joining raises the film's levels against the substrate's, from where a common vacuum level puts them."}, "search": ["the learned potential PET-MAD, with D3's dispersion, relaxed 32 placings, and has a work of separation of 0.71 J/m² for this one", "MgGeO₃ ends, before relaxing and in one cell of its face, in O, MgO at 0.6 Å, GeO at 1.2 Å, MgO at 1.6 Å", "NbP ends, before relaxing and in one cell of its face, in P, NbP at 0.6 Å, Nb at 1.3 Å, P at 2.5 Å"], "other_endings": [], "bonding": "shortest distance across 2.10 Å (Nb–O, the film's atom first); contacts within 1.17 times their covalent radii and 0.7 Å of both atoms' shortest: Nb–O 4.0 per nm² at 2.10–2.61 Å, P–Ge 1.0 per nm² at 2.40 Å, P–Mg 3.0 per nm² at 2.53–2.83 Å", "structure": {"cell_A": [[-6.012, 6.461, 0.0], [-9.424, -6.461, 0.0], [0.0, 0.0, 44.8]], "symbols": "O Mg O Ge O Mg O O Ge O O Ge O O Mg O Ge O Mg O O Mg O Ge O Mg O O Ge O O Ge O O Mg O Ge O Mg O O Mg O Ge O Mg O O Ge O O Ge O O Mg O Ge O Mg O O Mg O Ge O Mg O O Ge O O Ge O O Mg O Ge O Mg O O Mg O Ge O Mg O O Ge O O Ge O O Mg O Ge O Mg O O Mg O Ge O Mg O O Ge O O Ge O O Mg O Ge O Mg O O Mg O Ge O Mg O O Ge O O Ge O O Mg O Ge O Mg O O Mg O Ge O Mg O O Ge O O Ge O O Mg O Ge O Mg O O Mg O Ge O Mg O O Ge O O Ge O O Mg O Ge O Mg O Nb Nb P P Nb Nb P P Nb Nb P P Nb Nb P P Nb Nb P P Nb Nb P P Nb Nb P P Nb Nb P P Nb Nb P P Nb Nb P P Nb Nb P P Nb Nb P P Nb Nb P P Nb Nb P P Nb Nb P P Nb Nb P P Nb Nb P P Nb Nb P P Nb Nb P P Nb Nb P P", "substrate_atoms": 180, "positions_from_the_learned_potential_A": [[-0.71, -0.14, 6.58], [-6.56, 1.53, 7.24], [-7.31, 3.43, 7.21], [-6.63, 4.98, 7.6], [-8.28, 1.02, 7.94], [-8.94, 2.86, 8.37], [-4.04, -1.76, 8.19], [-5.54, 1.97, 8.87], [-3.2, -0.35, 8.96], [-1.51, -1.0, 9.16], [-7.99, 2.82, 10.18], [-6.3, 2.24, 10.38], [-9.06, -0.06, 10.5], [-4.57, -2.8, 11.05], [-6.48, 5.56, 11.12], [-6.4, 0.99, 11.57], [-8.89, 3.4, 11.63], [-8.14, 4.87, 12.04], [-8.17, 0.2, 12.33], [-8.98, 2.1, 12.76], [-4.77, -0.58, 13.09], [-5.59, 1.31, 13.51], [-6.48, 3.11, 13.81], [-4.87, -1.88, 14.24], [-7.35, 0.52, 14.25], [-8.17, 2.4, 14.66], [-3.17, -2.15, 14.8], [-9.85, 1.5, 15.32], [-2.3, -0.72, 15.48], [-6.61, 5.17, 15.72], [-7.15, 2.42, 16.58], [-5.45, 1.85, 16.82], [-3.05, -0.37, 16.97], [-9.73, 3.29, 17.49], [-4.73, -1.26, 17.63], [-5.54, 0.62, 18.05], [-8.02, 3.01, 18.05], [-7.27, 4.49, 18.49], [-2.15, -0.18, 18.78], [-8.12, 1.72, 19.21], [-3.91, -0.96, 19.54], [-9.87, 0.93, 19.96], [-5.63, 2.71, 20.22], [-4.01, -2.28, 20.65], [-6.48, 0.16, 20.74], [-7.31, 2.04, 21.08], [-8.33, 3.92, 21.24], [-8.96, 1.18, 21.73], [-7.45, 5.32, 21.92], [-4.87, -1.68, 22.12], [-6.24, 2.28, 23.41], [-9.79, 1.48, 23.19], [-2.16, -0.89, 23.46], [-8.99, 2.9, 23.97], [-3.95, -1.65, 23.96], [-9.77, 0.12, 24.2], [-7.42, 2.54, 24.76], [-7.03, 3.99, 25.63], [-1.16, -0.55, 25.1], [-7.58, 1.09, 25.7], [-11.0, -0.14, 6.58], [-10.83, -4.93, 7.24], [-11.59, -3.03, 7.21], [-10.91, -1.48, 7.6], [-3.13, 1.02, 7.94], [-3.79, 2.86, 8.37], [-4.91, 4.7, 8.19], [-9.82, -4.49, 8.87], [-13.49, -0.35, 8.96], [-11.8, -1.0, 9.16], [-2.85, 2.82, 10.18], [-10.58, -4.22, 10.38], [-3.92, -0.06, 10.5], [-5.44, 3.66, 11.05], [-10.76, -0.9, 11.12], [-1.26, 0.99, 11.57], [-3.75, 3.4, 11.63], [-12.42, -1.6, 12.04], [-3.02, 0.2, 12.33], [-3.84, 2.1, 12.76], [-5.64, 5.88, 13.09], [-9.87, -5.15, 13.51], [-10.76, -3.35, 13.81], [-5.73, 4.58, 14.24], [-2.2, 0.52, 14.25], [-3.02, 2.4, 14.66], [-4.03, 4.31, 14.8], [-4.7, 1.5, 15.32], [-12.59, -0.72, 15.48], [-10.88, -1.29, 15.72], [-11.43, -4.04, 16.58], [-9.73, -4.61, 16.82], [-13.34, -0.37, 16.97], [-4.58, 3.29, 17.49], [-5.59, 5.2, 17.63], [-9.82, -5.84, 18.05], [-2.88, 3.01, 18.05], [-11.55, -1.97, 18.49], [-12.44, -0.18, 18.78], [-2.97, 1.72, 19.21], [-14.2, -0.96, 19.54], [-4.73, 0.93, 19.96], [-9.92, -3.76, 20.25], [-4.87, 4.17, 20.62], [-1.36, 0.14, 20.77], [-2.16, 2.02, 21.23], [-12.63, -2.52, 21.31], [-3.91, 1.26, 21.89], [-11.67, -1.12, 21.91], [-5.76, 4.7, 22.09], [-10.57, -4.4, 23.28], [-4.54, 1.55, 23.46], [-12.34, -0.86, 23.47], [-3.62, 2.9, 24.23], [-4.59, 4.68, 23.75], [-4.66, 0.18, 24.48], [-11.26, -3.78, 24.97], [-10.33, -2.29, 25.13], [-11.36, -0.41, 25.13], [-10.4, -5.19, 25.77], [-5.85, -0.14, 6.58], [-11.7, 1.53, 7.24], [-6.44, -3.03, 7.21], [-5.77, -1.48, 7.6], [-13.42, 1.02, 7.94], [-8.07, -3.6, 8.37], [-9.19, -1.76, 8.19], [-10.68, 1.97, 8.87], [-8.35, -0.35, 8.96], [-6.66, -1.0, 9.16], [-7.13, -3.64, 10.18], [-11.45, 2.24, 10.38], [-14.21, -0.06, 10.5], [-9.71, -2.8, 11.05], [-5.61, -0.9, 11.12], [-11.55, 0.99, 11.57], [-8.03, -3.06, 11.63], [-7.27, -1.6, 12.04], [-13.31, 0.2, 12.33], [-8.12, -4.36, 12.76], [-9.92, -0.58, 13.09], [-10.74, 1.31, 13.51], [-5.62, -3.35, 13.81], [-10.01, -1.88, 14.24], [-12.49, 0.52, 14.25], [-7.3, -4.06, 14.66], [-8.31, -2.15, 14.8], [-8.98, -4.96, 15.32], [-7.44, -0.72, 15.48], [-5.74, -1.29, 15.72], [-6.29, -4.04, 16.58], [-10.6, 1.85, 16.82], [-8.19, -0.37, 16.97], [-8.86, -3.17, 17.49], [-9.87, -1.26, 17.63], [-10.69, 0.62, 18.05], [-7.16, -3.45, 18.05], [-6.41, -1.97, 18.49], [-7.3, -0.18, 18.78], [-7.25, -4.74, 19.21], [-9.05, -0.96, 19.54], [-9.0, -5.53, 19.96], [-10.79, 2.72, 20.26], [-9.13, -2.3, 20.62], [-11.63, 0.14, 20.74], [-12.48, 2.02, 21.15], [-7.45, -2.52, 21.27], [-8.16, -5.3, 21.82], [-6.56, -1.1, 21.92], [-10.01, -1.75, 22.08], [-11.49, 2.08, 23.06], [-8.88, -5.08, 23.37], [-7.28, -0.79, 23.44], [-7.99, -3.67, 24.11], [-8.99, -1.7, 23.83], [-14.88, -0.13, 24.26], [-6.27, -3.83, 24.63], [-5.58, -2.29, 24.96], [-6.36, -0.46, 25.21], [-12.07, 1.37, 25.77], [-3.31, -0.27, 38.16], [-6.16, 5.42, 37.71], [-5.54, -1.42, 38.22], [-8.25, 4.21, 37.29], [-5.3, 0.19, 36.12], [-2.24, -0.53, 35.38], [-5.76, 5.44, 35.34], [-4.43, -1.73, 34.74], [-6.59, 3.91, 33.5], [-4.34, -0.04, 32.85], [-1.88, -0.53, 32.86], [-14.23, -1.25, 32.21], [-8.7, 4.37, 30.98], [-5.6, 3.68, 30.35], [-4.0, -0.09, 30.38], [-6.93, 5.68, 29.67], [-4.77, -1.63, 28.49], [-7.64, 4.14, 27.8], [-5.2, 3.66, 27.88], [-2.97, -0.32, 27.26], [-11.88, -3.5, 38.16], [-8.72, -4.27, 37.71], [-4.69, 1.81, 38.22], [-1.38, 0.98, 37.29], [-4.45, 3.42, 36.12], [-10.81, -3.76, 35.38], [-8.31, -4.25, 35.34], [-3.57, 1.5, 34.74], [-9.14, -5.78, 33.5], [-3.49, 3.19, 32.85], [-10.45, -3.76, 32.86], [-7.37, -4.48, 32.21], [-1.85, 1.16, 30.99], [-14.19, 0.46, 30.34], [-3.15, 3.21, 30.38], [-9.5, -4.0, 29.73], [-3.95, 1.61, 28.55], [-10.31, -5.46, 27.85], [-13.91, 0.41, 27.82], [-11.74, -3.45, 27.3], [-11.03, -0.27, 38.16], [-7.87, -1.04, 37.71], [-13.26, -1.42, 38.22], [-9.95, -2.25, 37.29], [-13.02, 0.19, 36.12], [-9.96, -0.53, 35.38], [-7.46, -1.02, 35.34], [-12.14, -1.73, 34.74], [-8.29, -2.55, 33.5], [-12.06, -0.04, 32.85], [-9.6, -0.53, 32.86], [-6.52, -1.27, 32.21], [-10.41, -2.04, 30.97], [-7.31, -2.79, 30.31], [-11.72, 0.05, 30.35], [-8.62, -0.76, 29.65], [-12.54, -1.51, 28.55], [-9.44, -2.39, 27.89], [-6.99, -2.69, 27.79], [-10.54, -0.32, 27.51], [-10.18, 2.96, 38.16], [-7.01, 2.19, 37.71], [-12.4, 1.81, 38.22], [-9.1, 0.98, 37.29], [-6.15, -3.04, 36.12], [-9.1, 2.7, 35.38], [-6.61, 2.21, 35.34], [-11.29, 1.5, 34.74], [-7.44, 0.68, 33.5], [-5.2, -3.27, 32.85], [-8.75, 2.7, 32.86], [-5.66, 1.97, 32.22], [-9.54, 1.17, 30.98], [-6.46, 0.44, 30.35], [-4.86, -3.32, 30.32], [-7.76, 2.45, 29.66], [-11.72, 1.68, 28.32], [-8.46, 0.97, 27.75], [-6.02, 0.41, 27.89], [-9.76, 2.95, 27.25]], "relaxed_positions_A": [[-0.71, -0.14, 6.58], [-6.56, 1.53, 7.24], [-7.31, 3.43, 7.21], [-6.63, 4.98, 7.6], [-8.28, 1.02, 7.94], [-8.94, 2.86, 8.37], [-4.04, -1.76, 8.19], [-5.54, 1.97, 8.87], [-3.2, -0.35, 8.96], [-1.51, -1.0, 9.16], [-7.99, 2.82, 10.18], [-6.3, 2.24, 10.38], [-9.06, -0.06, 10.5], [-4.57, -2.8, 11.05], [-6.48, 5.56, 11.12], [-6.4, 0.99, 11.57], [-8.89, 3.4, 11.63], [-8.14, 4.87, 12.04], [-8.17, 0.2, 12.33], [-8.98, 2.1, 12.76], [-4.77, -0.58, 13.09], [-5.59, 1.31, 13.51], [-6.48, 3.11, 13.81], [-4.87, -1.88, 14.24], [-7.35, 0.52, 14.25], [-8.17, 2.4, 14.66], [-3.17, -2.15, 14.8], [-9.85, 1.5, 15.32], [-2.3, -0.72, 15.48], [-6.61, 5.17, 15.72], [-7.15, 2.42, 16.58], [-5.45, 1.85, 16.82], [-3.05, -0.37, 16.97], [-9.73, 3.29, 17.49], [-4.73, -1.26, 17.63], [-5.54, 0.62, 18.05], [-8.02, 3.01, 18.05], [-7.27, 4.49, 18.49], [-2.15, -0.18, 18.78], [-8.12, 1.72, 19.21], [-3.91, -0.96, 19.54], [-9.87, 0.93, 19.96], [-5.64, 2.71, 20.2], [-4.0, -2.28, 20.66], [-6.48, 0.15, 20.73], [-7.3, 2.04, 21.11], [-8.32, 3.92, 21.22], [-8.98, 1.19, 21.72], [-7.44, 5.33, 21.92], [-4.86, -1.68, 22.12], [-6.26, 2.26, 23.35], [-9.8, 1.49, 23.19], [-2.17, -0.87, 23.45], [-8.99, 2.91, 23.94], [-3.95, -1.65, 23.99], [-9.77, 0.13, 24.2], [-7.42, 2.54, 24.72], [-7.02, 3.99, 25.58], [-1.14, -0.54, 25.09], [-7.56, 1.11, 25.68], [-11.0, -0.14, 6.58], [-10.83, -4.93, 7.24], [-11.59, -3.03, 7.21], [-10.91, -1.48, 7.6], [-3.13, 1.02, 7.94], [-3.79, 2.86, 8.37], [-4.91, 4.7, 8.19], [-9.82, -4.49, 8.87], [-13.49, -0.35, 8.96], [-11.8, -1.0, 9.16], [-2.85, 2.82, 10.18], [-10.58, -4.22, 10.38], [-3.92, -0.06, 10.5], [-5.44, 3.66, 11.05], [-10.76, -0.9, 11.12], [-1.26, 0.99, 11.57], [-3.75, 3.4, 11.63], [-12.42, -1.6, 12.04], [-3.02, 0.2, 12.33], [-3.84, 2.1, 12.76], [-5.64, 5.88, 13.09], [-9.87, -5.15, 13.51], [-10.76, -3.35, 13.81], [-5.73, 4.58, 14.24], [-2.2, 0.52, 14.25], [-3.02, 2.4, 14.66], [-4.03, 4.31, 14.8], [-4.7, 1.5, 15.32], [-12.59, -0.72, 15.48], [-10.88, -1.29, 15.72], [-11.43, -4.04, 16.58], [-9.73, -4.61, 16.82], [-13.34, -0.37, 16.97], [-4.58, 3.29, 17.49], [-5.59, 5.2, 17.63], [-9.82, -5.84, 18.05], [-2.88, 3.01, 18.05], [-11.55, -1.97, 18.49], [-12.44, -0.18, 18.78], [-2.97, 1.72, 19.21], [-14.2, -0.96, 19.54], [-4.73, 0.93, 19.96], [-9.92, -3.75, 20.23], [-4.86, 4.16, 20.63], [-1.36, 0.14, 20.75], [-2.14, 2.02, 21.25], [-12.62, -2.53, 21.29], [-3.91, 1.26, 21.86], [-11.68, -1.12, 21.91], [-5.76, 4.7, 22.1], [-10.58, -4.4, 23.27], [-4.55, 1.55, 23.43], [-12.35, -0.85, 23.46], [-3.64, 2.9, 24.21], [-4.59, 4.68, 23.78], [-4.67, 0.18, 24.45], [-11.26, -3.79, 24.98], [-10.36, -2.27, 25.09], [-11.36, -0.41, 25.13], [-10.37, -5.18, 25.77], [-5.85, -0.14, 6.58], [-11.7, 1.53, 7.24], [-6.44, -3.03, 7.21], [-5.77, -1.48, 7.6], [-13.42, 1.02, 7.94], [-8.07, -3.6, 8.37], [-9.19, -1.76, 8.19], [-10.68, 1.97, 8.87], [-8.35, -0.35, 8.96], [-6.66, -1.0, 9.16], [-7.13, -3.64, 10.18], [-11.45, 2.24, 10.38], [-14.21, -0.06, 10.5], [-9.71, -2.8, 11.05], [-5.61, -0.9, 11.12], [-11.55, 0.99, 11.57], [-8.03, -3.06, 11.63], [-7.27, -1.6, 12.04], [-13.31, 0.2, 12.33], [-8.12, -4.36, 12.76], [-9.92, -0.58, 13.09], [-10.74, 1.31, 13.51], [-5.62, -3.35, 13.81], [-10.01, -1.88, 14.24], [-12.49, 0.52, 14.25], [-7.3, -4.06, 14.66], [-8.31, -2.15, 14.8], [-8.98, -4.96, 15.32], [-7.44, -0.72, 15.48], [-5.74, -1.29, 15.72], [-6.29, -4.04, 16.58], [-10.6, 1.85, 16.82], [-8.19, -0.37, 16.97], [-8.86, -3.17, 17.49], [-9.87, -1.26, 17.63], [-10.69, 0.62, 18.05], [-7.16, -3.45, 18.05], [-6.41, -1.97, 18.49], [-7.3, -0.18, 18.78], [-7.25, -4.74, 19.21], [-9.05, -0.96, 19.54], [-9.0, -5.53, 19.96], [-10.79, 2.73, 20.24], [-9.13, -2.3, 20.63], [-11.63, 0.14, 20.72], [-12.48, 2.02, 21.17], [-7.45, -2.52, 21.26], [-8.17, -5.28, 21.81], [-6.55, -1.1, 21.92], [-10.01, -1.74, 22.08], [-11.5, 2.09, 23.05], [-8.89, -5.07, 23.37], [-7.28, -0.78, 23.44], [-8.0, -3.65, 24.1], [-8.99, -1.68, 23.84], [-14.88, -0.12, 24.23], [-6.28, -3.83, 24.64], [-5.58, -2.28, 24.97], [-6.35, -0.45, 25.22], [-12.07, 1.36, 25.77], [-3.36, -0.3, 38.18], [-6.2, 5.39, 37.73], [-5.58, -1.45, 38.25], [-8.29, 4.18, 37.31], [-5.34, 0.16, 36.14], [-2.28, -0.56, 35.4], [-5.8, 5.41, 35.37], [-4.47, -1.76, 34.76], [-6.63, 3.88, 33.52], [-4.39, -0.07, 32.88], [-1.93, -0.57, 32.88], [-14.26, -1.27, 32.24], [-8.72, 4.34, 31.0], [-5.63, 3.65, 30.36], [-4.03, -0.1, 30.38], [-6.96, 5.67, 29.7], [-4.76, -1.65, 28.49], [-7.62, 4.12, 27.8], [-5.18, 3.67, 27.88], [-2.94, -0.36, 27.22], [-11.93, -3.53, 38.18], [-8.76, -4.3, 37.73], [-4.73, 1.78, 38.25], [-1.42, 0.95, 37.31], [-4.49, 3.39, 36.14], [-10.85, -3.79, 35.4], [-8.36, -4.28, 35.37], [-3.62, 1.47, 34.76], [-9.19, -5.81, 33.52], [-3.53, 3.16, 32.88], [-10.5, -3.8, 32.88], [-7.4, -4.5, 32.24], [-1.88, 1.13, 31.0], [-14.22, 0.42, 30.35], [-3.18, 3.17, 30.39], [-9.54, -4.01, 29.74], [-3.96, 1.58, 28.53], [-10.32, -5.51, 27.85], [-13.93, 0.37, 27.82], [-11.72, -3.48, 27.32], [-11.07, -0.3, 38.18], [-7.91, -1.07, 37.73], [-13.3, -1.45, 38.25], [-9.99, -2.28, 37.31], [-13.06, 0.16, 36.14], [-10.0, -0.56, 35.4], [-7.5, -1.05, 35.37], [-12.19, -1.76, 34.76], [-8.33, -2.58, 33.52], [-12.11, -0.07, 32.88], [-9.64, -0.57, 32.88], [-6.54, -1.29, 32.23], [-10.44, -2.07, 31.0], [-7.34, -2.83, 30.33], [-11.74, 0.03, 30.37], [-8.64, -0.79, 29.7], [-12.54, -1.52, 28.56], [-9.45, -2.39, 27.89], [-7.0, -2.66, 27.82], [-10.57, -0.33, 27.52], [-10.22, 2.93, 38.18], [-7.06, 2.16, 37.73], [-12.45, 1.78, 38.25], [-9.14, 0.95, 37.31], [-6.2, -3.07, 36.14], [-9.15, 2.67, 35.4], [-6.65, 2.18, 35.37], [-11.33, 1.47, 34.76], [-7.48, 0.65, 33.52], [-5.24, -3.3, 32.88], [-8.79, 2.67, 32.88], [-5.69, 1.95, 32.24], [-9.56, 1.14, 30.99], [-6.48, 0.4, 30.36], [-4.88, -3.33, 30.33], [-7.78, 2.43, 29.67], [-11.76, 1.67, 28.34], [-8.46, 0.9, 27.74], [-6.03, 0.37, 27.91], [-9.73, 2.9, 27.27]], "largest_force_eV_per_A": 0.04}, "run_times": ["structure search with the learned potential PET-MAD and D3 (260 atoms): 983 s on 16 vCPUs (AMD EPYC).", "r²SCAN+rVV10 potentials and edges of a bulk crystal in our DFT code (20 atoms): 7 s on 16 vCPUs (AMD EPYC).", "HSE06 band edges of a bulk crystal in our DFT code (20 atoms): 10 s on 16 vCPUs (AMD EPYC).", "r²SCAN+rVV10 relaxation of a slab in our DFT code, 3 runs (80 to 260 atoms): 92 to 970 s each on 16 vCPUs (AMD EPYC).", "r²SCAN+rVV10 single point of a slab in our DFT code (260 atoms): 500 s on 60 vCPUs (Intel Xeon).", "r²SCAN+rVV10 single point of a slab in our DFT code, 2 runs (80 to 180 atoms): 69 to 293 s each on 16 vCPUs (AMD EPYC, Intel Xeon)."]}